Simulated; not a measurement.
{"formula": "Ba4Re6O19", "space_group": "I23", "property": "orbital make-up of the electronic states", "method": {"name": "r²SCAN, with Löwdin's projections of the states", "program": "our DFT code", "known_error": "In our tests on 61 crystals, our DFT code and VASP agreed within 0.05 eV on a centre and 1 point on a share nine times in ten, but another choice of orbitals often changes a share by 10 to 60% of itself, and typically moves a centre by 0.1 eV, or by 0.3 for an early metal's d and 0.7 for a metal's p."}, "notes": ["Our DFT code projects the states on free atoms' orbitals, made orthogonal by Löwdin's method, and our own script averages over energy, so counts and shares are approximate.", "A shell's centre is the mean energy of the middle 80% of its filled states, over all its element's atoms, and its marks are the means around their 10% and 90% points. Its count includes its share of the bonds, so a formally empty shell has one too.", "What a shell has below the lowest energy that is counted, as in the 2s bands of N, O and F, is left out, so its count can be short.", "Energies are from the Fermi level, and states are counted down to −12 eV, or −17 for Ba 5p. A shell may have gaps between its marks, so its centre is a mean and needn't be a level. Weight in a distant band can pull a mark far out, and the centre too.", "Densities of states are of both spins, and are converged to about 5%, except beside narrow peaks and in dips. Those at the Fermi level are averaged over about 0.1 eV, so beside a steep edge they take in its tail.", "The rest of the states lies in shells that aren't named, such as most elements' outer s, or in no orbital, as between the atoms. Most metals' empty p shells aren't projected on, so their neighbours' counts and shares take in part of that weight.", "The empty d shell of Ba is projected on for the shares, and not for the counts.", "The d shell of Ba is wide enough to take in part of the neighbours' states, so its weight at the Fermi level can be too high.", "These states are calculated without spin–orbit coupling, which would split Ba 5p and Re 5d."], "structure": {"cell": {"a": 9.391}, "sites": [["Ba", "8c", 0.1543, 0.1543, 0.1543], ["Re", "12e", 0.362, 0.5, 0], ["O", "2a", 0, 0, 0], ["O", "12d", 0.3396, 0, 0], ["O", "24f", 0.0064, 0.3645, 0.7041]], "relaxed_in": "r²SCAN", "starting_structure": "a guess, made by putting other elements into another crystal's structure, and relaxing or resizing it with learned potentials"}, "values": {"filled_shells": {"Ba 5p": {"electrons_per_atom": 5.9, "centre_eV": -12.03, "lower_mark_eV": -12.2, "upper_mark_eV": -10.1}, "Re 5d": {"electrons_per_atom": 4.4, "centre_eV": -5.19, "lower_mark_eV": -8.3, "upper_mark_eV": -0.6}, "O 2p": {"electrons_per_atom": 4.9, "centre_eV": -4.89, "lower_mark_eV": -7.8, "upper_mark_eV": -2.2}}, "states_at_the_fermi_level_per_eV_per_atom": 0.34, "mean_states_per_eV_per_atom_in_ranges_from_the_fermi_level": {"−1.5 to 0 eV": 0.3, "−0.3 to 0 eV": 0.44, "0 to 0.3 eV": 0.27, "0 to 1.5 eV": 0.31}, "shares_at_the_fermi_level_percent": {"Re 5d": 62, "O 2p": 34, "Ba 5d": 1, "the rest": 2}, "states_at_the_fermi_level_per_eV_per_atom_of_its_element": {"Ba 5d": 0.034, "Re 5d": 1.02, "O 2p": 0.18}}, "ground_state": {"method": "r²SCAN", "program": "our DFT code", "energy_above_hull_meV_per_atom": 9, "magnetic_order": "none"}, "notes_on_the_results": {"notes": ["Within 1.5 eV of the Fermi level the density of states, per eV and atom and averaged over about 0.1 eV, is highest (1.11) at −1.40 eV. It stays above half of that from −1.68 to −1.27 eV, which reaches beyond those 1.5 eV. Within 1.5 eV of the Fermi level it is lowest (0.027) at −1.10 eV."]}, "run_times": {"this_property": ["Our DFT code, r²SCAN single point with density of states, 2 runs (29 atoms, 6×6×6 k-mesh, 10×10×10 k-mesh for the density of states): 2.6 to 2.8 min each on 16 vCPUs (Intel Xeon).", "Of these, the runs added for the analysis of the shells (methods run: r²SCAN) used 42 vCPU-minutes.", "Of these, the runs added for the analysis of the Fermi level (methods run: r²SCAN) used 45 vCPU-minutes.", "A calculation may also rest on runs that weren't added for it."]}}